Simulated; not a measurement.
{"what": "One H atom of 12 eV hits bare Si(100), with buckled dimers (p(2×2)), along the normal, as an ion from a plasma would", "aimed_at": "point 1 of an evenly scattered sequence", "series": "Other records change one of the energy, the projectile, the angle, the aim and the surface.", "method": "Born–Oppenheimer dynamics on r²SCAN forces from plane-wave PAW DFT in VASP, at a cutoff of 400 eV, with the PAW files Si_GW and H_GW, the Γ point, Gaussian smearing of 0.08 eV and no dipole correction. Our script moved the atoms by velocity Verlet, with a varying time step. The slab was relaxed in r²SCAN, to forces of 0.04 eV/Å, and starts at rest, with no thermal or zero-point motion. The H arrives as a neutral atom with 12 eV far from the surface, and stands for an ion that has been neutralised on its way in. It starts spin-polarised, and the total spin is free to change. The atoms at the slab's back are on weak springs, with friction and a mass of at least 16 daltons, so that they take up the shock as a deep solid would. Atoms over 6.1 Å to the side of the first contact have a weaker friction, which takes up what would have spread sideways, unless the projectile has touched them or they're off their sites. Spin-polarised states are tried as atoms come loose. They're also tried every 70 steps while a bond is broken. If a trial's state is lower, and the atom or group that gains the moment is loose, that gets the difference back as motion, having been pulled back by too high a state. Otherwise the difference is lost. Whatever comes clear of the slab is taken out of the cell, and its energy is corrected for the rest of its way by calculating it and the slab apart. The run ends 60 fs after the last atom had 1 eV or was on its way out, or at a limit of time or steps. It goes on for up to 510 fs after the hardest collision while a halogen, or a projectile heavier than He, is driven in and most of the energy is potential, since it may then rebound. If a bond has changed, an atom other than H is over 2 Å from its place, or the slab has gained or lost an atom, it's then relaxed with its back held, which is a sudden quench.", "surface": "The slab was cut from the bulk crystal, with 7 atomic layers and an H-capped back. The lowest 2 layers and their H are held. The p(2×2) buckling stands in for the real face's closely related c(4×2). For this impact it was repeated sideways, to 2 times the area and thickened by 2.7 Å of its crystal. The cell is Si₁₄₄H₃₂, over 236 Å², and 11.9 Å thick. Here only 64 atoms count as its back, and the rest are free.", "known_errors": "This is one trajectory, and no yield or mean. The first collision changes smoothly with the aim and the energy, but what leaves and what damage stays can change wholly with a shift of a few tenths of an Å, as a real surface's vibrations would bring. The surface is undamaged, where one under a plasma is soon disordered. The electrons stay in their ground state, so an ion's neutralisation energy and any heating of the electrons are left out. Along the part of its path that lies no more than 1 Å outside the slab, Lindhard and Scharff's formula puts the projectile's loss to them at 2.6 eV (22% of its energy), which is only a rough guide for so slow an atom. The usual cells' sizes and frictions were tested with the learned potential NEP89 and a ZBL repulsion, on 780 impacts of Ar at 25 to 75 eV on 13 surfaces, against cells of about 800 to 1,500 atoms, which for the amorphous ones were wider but no deeper. The projectile's fate was the same in 97%, and the energy that it kept differed by a mean 0.4% of the impact's. Where either cell lost an atom off its top, both lost as many in about 70%. The counts of broken bonds differed by 28% of their mean. This sort of impact hasn't been checked against measurements.", "doubts": ["Some of these results are doubtful; see the notes after them."], "depths": "Depths count down from the host's top, which is the highest atom of its own elements in the slab at rest, outside any loose molecule, and are negative above that. Bonds are judged by distance.", "first_atoms_near_the_line_of_flight_in_r²SCAN": [{"atom": "Si", "depth_Å": 0.0, "off_the_line_by_Å": 1.79, "bonded_to": "3 Si", "its_shortest_bond_Å": 2.32}, {"atom": "Si", "depth_Å": 1.43, "off_the_line_by_Å": 0.84, "bonded_to": "4 Si", "its_shortest_bond_Å": 2.33}, {"atom": "Si", "depth_Å": 2.67, "off_the_line_by_Å": 1.49, "bonded_to": "4 Si", "its_shortest_bond_Å": 2.38}, {"atom": "Si", "depth_Å": 4.08, "off_the_line_by_Å": 1.92, "bonded_to": "4 Si", "its_shortest_bond_Å": 2.37}], "outcome_in_r²SCAN": "The H goes right through the slab, and keeps 11.09 eV (92.4% of its energy). Nothing else leaves within 106 fs. No bond is left broken or new.", "the_trajectory_in_r²SCAN": {"fs": 106, "steps": 260, "its_closest_approaches_Å": {"H": 0.77, "Si": 1.07}, "what_came_clear": [{"what": "H", "through": "the back", "clear_after_fs": 45, "kinetic_energy_far_away_eV": 11.09, "degrees_from_the_normal": 34, "turned_by_degrees": 34, "cost_of_the_rest_of_its_way_when_taken_out_eV": 0.02}], "greatest_kinetic_energy_of_one_of_the_slab's_atoms_eV": {"Si": {"in_the_trajectory": 0.33, "from_a_head-on_collision_of_two_free_atoms": 1.61}}, "where_the_energy_is_at_the_end_eV": {"the_motion_of_all_that_left": 11.09, "the_motion_of_all_that_stayed": 0.27, "potential_energy": 0.26, "taken_up_by_friction": 0.23, "lost_by_the_total's_error": 0.15}, "some_steps": {"columns": ["fs", "the projectile's depth, Å", "its kinetic energy, eV", "its nearest atom, Å", "the slab's kinetic energy, eV", "the potential energy, eV"], "rows": [[0.2, -2.51, 12.13, "Si 3.08", 0.0, -0.13], [1.5, -1.88, 12.35, "Si 2.59", 0.0, -0.35], [2.8, -1.25, 12.73, "Si 2.17", 0.0, -0.74], [4.0, -0.62, 13.18, "Si 1.84", 0.0, -1.21], [5.3, 0.01, 13.22, "Si 1.65", 0.01, -1.25], [6.6, 0.63, 11.38, "Si 1.20", 0.03, 0.57], [7.4, 0.97, 9.49, "Si 1.07", 0.11, 2.4], [8.0, 1.2, 10.31, "Si 1.13", 0.23, 1.44], [17.2, 4.48, 11.95, "Si 1.93", 0.31, -0.32], [26.5, 8.16, 11.7, "Si 1.50", 0.16, 0.02], [34.7, 11.33, 10.91, "H 1.10", 0.33, 0.59], [44.3, 14.98, 11.11, "H 3.08", 0.29, 0.39], [85.3, null, null, null, 0.29, 0.29]]}}, "the_hardest_collision": {"about": "The step with the greatest force on the projectile, before anything had left. Its potential energy counts from the slab at rest and the projectile far away, and is a single point in each method on r²SCAN's structures. ", "fs": 7.4, "depth_Å": 0.97, "nearest_atom": "Si", "distance_Å": 1.07, "r²SCAN_force_eV_per_Å": 19.7, "the_projectile's_kinetic_energy_eV": 9.49, "potential_energy_eV": {"r²SCAN": 2.4, "r²SCAN+rVV10": 2.37, "PBEsol": 2.2, "RPBE": 2.56}, "the_methods'_spread": "0.36 eV, which is 3% of the impact's energy"}, "starting_structure": {"about": "36 atoms at and beneath the first contact, relaxed in r²SCAN. All places are in Cartesian Å, with x and y from the aim, and z from the host's top. The line of flight crosses x = y = 0 at z = 1.99.", "cell": [[10.872, 10.872, 0.0], [-10.872, 10.872, 0.0], [0.0, 0.0, 25.9]], "r²SCAN_gap_on_these_k-points_eV": 0.43, "atoms": ["Si -1.78 -0.08 0.00", "Si -0.88 4.45 -0.01", "Si 4.55 -0.98 -0.01", "Si -4.76 -2.54 -0.70", "Si 0.69 2.89 -0.71", "Si 2.09 -3.95 -0.71", "Si -3.34 1.48 -0.71", "Si -0.12 0.83 -1.43", "Si -2.70 -1.73 -1.43", "Si 2.74 3.70 -1.44", "Si 2.91 -1.90 -1.45", "Si -2.53 3.54 -1.45", "Si 0.04 -4.76 -1.45", "Si -5.40 0.67 -1.45", "Si 5.47 0.67 -1.45", "Si -1.33 -3.25 -2.67", "Si 1.39 -0.53 -2.67", "Si 4.11 2.19 -2.68", "Si -1.32 2.18 -2.98", "Si -4.04 -0.53 -2.98", "Si 1.39 4.90 -2.98", "Si 4.11 -3.25 -2.98", "Si 0.05 -1.92 -4.08", "Si 2.73 0.85 -4.08", "Si -2.71 -4.59 -4.08", "Si -2.66 0.81 -4.31", "Si 0.01 3.57 -4.31", "Si 2.77 -4.63 -4.31", "Si -1.27 -0.59 -5.55", "Si 1.41 2.17 -5.55", "Si 1.37 -3.23 -5.55", "Si 4.05 -0.48 -5.55", "Si -4.06 2.20 -5.55", "Si 0.05 0.81 -6.90", "Si -2.65 -1.92 -6.90", "Si 2.73 -1.87 -6.91"]}, "notes_on_the_results": {"doubts": ["The total energy's final error, of 0.15 eV (1% of the impact's energy), is over a tenth of the little that the projectile lost."]}, "run_times": ["r²SCAN relaxation in VASP (176 atoms): 1,310 s on 32 vCPUs (Intel Xeon).", "single points of a free atom or molecule in VASP, in several spin states (r²SCAN) (1 atoms): 30 s on 16 vCPUs (AMD EPYC).", "a leg of a r²SCAN trajectory in VASP, 5 runs (177 atoms): 1,728 to 7,501 s each on 32 vCPUs (AMD EPYC, Intel Xeon).", "single points in VASP (r²SCAN, r²SCAN+rVV10, PBEsol, RPBE), 2 runs (176 to 177 atoms): 286 to 941 s each on 32 vCPUs (AMD EPYC).", "single points of a free atom or molecule in VASP, in several spin states (r²SCAN, r²SCAN+rVV10, PBEsol, RPBE) (1 atoms): 65 s on 16 vCPUs (AMD EPYC).", "r²SCAN single point in VASP, with Bader's charges by critic2 (176 atoms): 283 s on 32 vCPUs (AMD EPYC)."]}